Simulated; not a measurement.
{"formula": "Ba5(O2)(PO4)3", "space_group": "P6_3/m", "property": "phonon spectrum", "method": {"name": "harmonic phonons by finite displacements in r²SCAN", "program": "The DFT code for the forces and phonopy 4.13 for the interpolation, with our own scripts for the force constants and sums", "known_error": "Our tests against measurement had no spectrum whose electrons changed their state."}, "notes": ["The remaining notes are on the crystal's structure and ground state.", "Where the moments lie on non-metals, the gap in r²SCAN can be far narrower than a hybrid functional's.", "r²SCAN can choose the wrong magnetic order, or give one to a crystal that really has none."], "caution": "Some of these results are doubtful; see the notes after them.", "structure": {"cell": {"a": 10.199, "c": 7.75}, "sites": [["Ba", "4f", "1/3", "2/3", -0.0002], ["Ba", "6h", 0.0176, 0.2584, 0.25], ["P", "6h", 0.4038, 0.3697, 0.25], ["O", "4e", 0, 0, 0.085], ["O", "6h", 0.139, 0.66, 0.25], ["O", "6h", 0.5388, 0.1179, 0.25], ["O", "12i", 0.0827, 0.3503, 0.588]], "relaxed_in": "r²SCAN", "starting_structure": "a guess, made by putting other elements into another crystal's structure, and relaxing or resizing it with learned potentials"}, "values": {"has_imaginary_modes": null, "highest_frequency_cm-1": null, "mean_frequency_cm-1": null, "zero_point_energy_meV_per_atom": null, "vibrational_entropy_J_per_K_mol_atoms": null, "isochoric_heat_capacity_J_per_K_mol_atoms": null}, "ground_state": {"method": "r²SCAN", "program": "dft", "energy_above_hull_meV_per_atom": 0, "magnetic_order": "antiferromagnetic"}, "notes_on_the_results": {"notes": ["Those differ slightly, which adds to the error of any difference between the runs, and can by itself fail a check.", "The spectrum isn't settled, since shifts of the atoms by about 0.003 Å changed the energy or the moments by more than harmonic forces allow.", "So the following numbers, which the forces give all the same, don't count as values. They may be far off, and show neither that the crystal is stable nor that it would distort. They were found by frozen waves at 8 distinct wavevectors, interpolated by phonopy from a superlattice that is at least 15 Å across. Its magnetic state has less symmetry than its space group, as has any distortion that comes with it, which can split modes, and where it makes two kinds of one named point, the softer is listed. The lowest mode is 611i cm⁻¹ at Γ.", "At Γ the optical modes are at 611i, 30, 52, 61, 64, 64, 66, 66, 68, 68, 73, 74, 74, 78, 80, 81, 83, 84, 88, 89, 100, 105, 110, 110, 112, 115, 119, 121, 123, 128, 129, 132, 133, 136, 137, 137, 139, 143, 144, 152, 153, 156, 157, 161, 163, 165, 165, 169, 169, 170, 177, 178, 182, 183, 183, 186, 187, 188, 194, 196, 197, 198, 199, 201, 207, 208, 210, 219, 223, 227, 235, 240, 243, 399, 400, 402, 403, 404, 416, 421, 423, 428, 430, 436, 440, 544, 545, 546, 551, 552, 552, 554, 556, 560, 562, 569, 570, 570, 573, 575, 576, 577, 580, 926, 927, 928, 929, 930, 930, 973, 996, 997, 999, 999, 1001, 1007, 1007, 1009, 1011, 1012, 1012, 1013, 1026, 1027, 1041, 1045, 1076, 1219 and 1246 cm⁻¹. No mode elsewhere is higher.", "On the zone's boundary, where a wave doubles the cell, the lowest mode at each point is 531i cm⁻¹ at M, 12i cm⁻¹ at L and 46 cm⁻¹ at A.", "With every imaginary mode, which is 1.9% of all, taken as a real one of the same size, the sums over the zone give a mean frequency of 395 cm⁻¹, a zero-point energy of 73.5 meV per atom, and at 298 K an entropy of 24.1 and a heat capacity of 18.2 J/(K·mol of atoms). The lowest gap in the spectrum runs from 339 to 396 cm⁻¹.", "The remaining notes are on the crystal's structure and ground state.", "A distortion to a lower symmetry strains the crystal by up to 0.3% and shifts atoms by up to 0.06 Å, which is averaged out in the structure that is given."]}, "run_times": {"this_property": ["r²SCAN single point, 317 runs (spin-polarised): from 4.4 min (44 atoms, 96 k-points) to 33 min (88 atoms, 48 k-points) on 16 vCPUs (AMD EPYC), summing to 82 h.", "r²SCAN single point, with its SCF unconverged, 3 runs (spin-polarised): from 22 min (44 atoms, 96 k-points) to 2.0 h (88 atoms, 48 k-points) on 16 vCPUs (AMD EPYC), summing to 4.2 h.", "r²SCAN single point, 11 runs (spin-polarised): from 11 min (44 atoms, 96 k-points) to 2.0 h (88 atoms, 48 k-points) on 16 vCPUs (AMD EPYC), summing to 12 h.", "PBEsol single point, 2 runs (spin-polarised): 52 s (88 atoms, 8 k-points) and 79 s (44 atoms, 64 k-points) on 16 vCPUs (AMD EPYC).", "PBEsol relaxation, 3 runs (88 atoms, spin-polarised): from 1.9 min (32 k-points, 2 steps) to 3.3 min (18 k-points, 8 steps) on 16 vCPUs (AMD EPYC), summing to 7.8 min.", "PBEsol single point with band energies, 3 runs (44 atoms, 64 k-points, spin-polarised): from 1.8 min to 3.0 min (both of those: bands at 154 k-points) on 16 vCPUs (AMD EPYC), summing to 6.9 min.", "phonopy, phonon spectrum and thermal properties from given force constants (44 atoms): 5 s on 4 vCPUs (AMD EPYC).", "Together these used 1572 vCPU-hours."]}}